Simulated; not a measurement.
{"formula": "Ti3SnO7", "space_group": "P2_1/m", "property": "pair of antisites", "of": {"defect": "Sn and Ti on each other's sites", "charge": 0}, "method": {"name": "r²SCAN supercell, relaxed in a fixed cell", "program": "dft", "known_error": "It wasn't checked against measurement; in our tests larger cells changed it by up to 0.52 eV, and may change it by more where the two atoms aren't neighbours or leave their sites."}, "notes": ["Only the neutral defect was calculated, though in a crystal with a gap a charged one may cost less.", "An element's sites are numbered in the order in which the structure lists them.", "The values leave out spin–orbit coupling.", "The remaining notes are on the crystal's structure and ground state.", "The gap in r²SCAN is typically 20 to 30% too narrow, by our tests."], "values": {"energy_to_exchange_two_nearby_atoms_eV": null}, "structure": {"cell": {"a": 6.561, "b": 3.779, "c": 10.748, "beta": 97.94}, "sites": [["Ti", "2e", 0.0485, 0.25, 0.3951], ["Ti", "2e", 0.1942, 0.25, 0.0649], ["Ti", "2e", 0.7497, 0.25, 0.156], ["Sn", "2e", 0.5007, 0.25, 0.6385], ["O", "2e", 0.0688, 0.25, 0.2169], ["O", "2e", 0.2397, 0.25, 0.8818], ["O", "2e", 0.3422, 0.25, 0.4505], ["O", "2e", 0.458, 0.25, 0.1235], ["O", "2e", 0.7484, 0.25, 0.3271], ["O", "2e", 0.8567, 0.25, 0.9806], ["O", "2e", 0.9684, 0.25, 0.5727]], "relaxed_in": "r²SCAN", "starting_structure": "a guess, made by putting other elements into another crystal's structure, and relaxing or resizing it with learned potentials"}, "ground_state": {"method": "r²SCAN", "program": "dft", "energy_above_hull_meV_per_atom": 36, "magnetic_order": "none"}, "notes_on_the_results": {"notes": ["Its energy isn't settled. The crystal itself has a lower form, into which the defect lets it relax. With both atoms back on their own sites, the supercell of 88 atoms relaxes to 3 meV per atom under the crystal, or 0.27 eV in all. There Sn has moved furthest, by 0.29 Å, and to within 0.1 Å the space group is P2_1. In a supercell of 88 atoms that repeats every 10.0 Å, the calculation gave 2.50 eV for the exchange of Sn–Ti1 (3.57 Å). The swap is set against the supercell relaxed without it, which lies 0.27 eV under the undistorted crystal. The cell's net moment changed by 2.00 μB. A lone swap's energy in this crystal may be very different, so nothing here counts as a value. A learned potential (PET-OMat) gave DFT its first guess."]}, "run_times": {"this_property": ["The learned potential PET-OMat, relaxations of a supercell with an antisite pair (88 atoms, 5 defect positions): 83 s on 16 vCPUs (AMD EPYC).", "r²SCAN relaxation in a fixed cell, 11 runs (88 atoms, 9 k-points): from 51 s (7 steps) to 3.9 min (spin-polarised, 11 steps) on 16 vCPUs (AMD EPYC), summing to 18 min.", "r²SCAN single point, 18 runs (88 atoms): from 39 s to 2.0 min (both of those: 9 k-points, spin-polarised) on 16 vCPUs (AMD EPYC), summing to 22 min.", "r²SCAN single point, 2 runs (22 atoms): 11 s (36 k-points) and 18 s (72 k-points) on 4 vCPUs (AMD EPYC).", "Together these used 11 vCPU-hours.", "Its runs, timed or not, include those on the perfect crystal."]}}